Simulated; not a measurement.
{"formula": "TaNb(PO4)3", "space_group": "R3c", "property": "orbital make-up of the electronic states", "method": {"name": "r²SCAN, with Löwdin's projections of the states", "program": "our DFT code", "known_error": "In our tests on 61 crystals, our DFT code and VASP agreed within 0.05 eV on a centre and 1 point on a share nine times in ten, but another choice of orbitals often changes a share by 10 to 60% of itself, and typically moves a centre by 0.1 eV, or by 0.3 for an early metal's d and 0.7 for a metal's p."}, "notes": ["Our DFT code projects the states on free atoms' orbitals, made orthogonal by Löwdin's method, and our own script averages over energy, so counts and shares are approximate.", "A shell's centre is the mean energy of the middle 80% of its filled states, over all its element's atoms, and its marks are the means around their 10% and 90% points. Its count includes its share of the bonds, so a formally empty shell has one too.", "Energies are from the valence-band top, and states are counted down to −12 eV. A shell may have gaps between its marks, so its centre is a mean and needn't be a level. Weight in a distant band can pull a mark far out, and the centre too.", "The shares of the highest filled and the lowest empty state are means over any states that are degenerate with them. Those within 0.3 eV can differ, since a flatter band nearby can outweigh that state.", "The rest of the states lies in shells that aren't named, such as most elements' outer s, or in no orbital, as between the atoms. Most metals' empty p shells aren't projected on, so their neighbours' counts and shares take in part of that weight.", "These states are calculated without spin–orbit coupling, which would split Ta 5d.", "The remaining notes are on the crystal's structure and ground state.", "r²SCAN can choose the wrong magnetic order, or give one to a crystal that really has none."], "caution": "Some of these results are doubtful; see the notes after them.", "values": {"filled_shells": {"Ta 5d": {"electrons_per_atom": 2.0, "centre_eV": -7.8, "lower_mark_eV": -10.5, "upper_mark_eV": -5.3}, "Nb 4d": {"electrons_per_atom": 2.6, "centre_eV": -5.7, "lower_mark_eV": -10.2, "upper_mark_eV": -0.1}, "P 3p": {"electrons_per_atom": 1.0, "centre_eV": -8.9, "lower_mark_eV": -10.4, "upper_mark_eV": -5.9}, "O 2p": {"electrons_per_atom": 4.8, "centre_eV": -6.49, "lower_mark_eV": -9.8, "upper_mark_eV": -4.2}}, "shares_within_0.3_eV_of_the_valence_band_top_percent": {"Nb 4d": 69, "O 2p": 18, "P 3p": 4, "Ta 5d": 4, "the rest": 6}, "shares_within_0.3_eV_of_the_conduction_band_bottom_percent": {"Nb 4d": 47, "Ta 5d": 27, "O 2p": 14, "P 3p": 6, "the rest": 6}, "shares_of_the_highest_filled_state_percent": {"Nb 4d": 69, "O 2p": 21, "Ta 5d": 3, "P 3p": 2, "the rest": 5}, "shares_of_the_lowest_empty_state_percent": {"Nb 4d": 52, "Ta 5d": 23, "O 2p": 12, "P 3p": 7, "the rest": 6}, "other_spins_edge_below_the_valence_band_top_eV": 3.78, "other_spins_edge_above_the_conduction_band_bottom_eV": 0.24, "top_and_bottom_have_opposite_spins": false}, "structure": {"cell": {"a": 8.797, "c": 21.93}, "sites": [["Ta", "6a", 0, 0, -0.001], ["Nb", "6a", 0, 0, 0.2165], ["P", "18b", 0.0052, 0.287, 0.108], ["O", "18b", 0.021, 0.2028, 0.7663], ["O", "18b", 0.0328, 0.1969, 0.0521], ["O", "18b", 0.1521, 0.4666, 0.832], ["O", "18b", 0.1725, 0.4686, 0.1149]], "relaxed_in": "r²SCAN", "starting_structure": "a guess, made by putting other elements into another crystal's structure, and relaxing or resizing it with learned potentials"}, "ground_state": {"method": "r²SCAN", "program": "our DFT code", "energy_above_hull_meV_per_atom": 0, "magnetic_order": "ferromagnetic", "kind_of_order_is_decided_in_this_method": false}, "notes_on_the_results": {"notes": ["What a shell has below the lowest energy that is counted, as in the 2s bands of N, O and F, is left out, so its count can be short. That limit may run through a band here, so the marks and centres of P 3p may depend on it.", "The remaining notes are on the crystal's structure and ground state.", "The magnetic order is undecided, since the lowest states are too close to rank with confidence.", "The gap depends on the order: in r²SCAN and on the same k-points, another state, with opposed spins and no net moment, has a gap that is 0.10 eV wider.", "Without a U, the gap in r²SCAN of a compound with moments on an open d shell can be several times too narrow."]}, "run_times": {"this_property": ["Our DFT code, r²SCAN single point with density of states (34 atoms, 4×4×4 k-mesh, 8×8×8 k-mesh for the density of states, spin-polarised): 2.6 min on 16 vCPUs (AMD EPYC)."]}}